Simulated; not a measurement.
{"formula": "LaMgCuP2", "space_group": "P3m1", "property": "infrared spectrum", "method": {"name": "r²SCAN, from the harmonic vibrations at Γ and the Born charges", "program": "dft", "known_error": "In our tests of r²SCAN on 200 measured infrared and Raman lines of 41 crystals, half of the frequencies were within 1.6% and nine in ten within 7%, soft ones worst, but no intensity was compared with a measurement."}, "notes": ["By symmetry, the optical modes are 4A1 + 4E, seen in both Raman and infrared spectra.", "Only a few kinds of bond are examined in naming a mode's motion, so it may also stretch others.", "The lines are at their harmonic, transverse frequencies. Stability away from Γ wasn't calculated. Intensities are areas, averaged over directions and for a mole of the formula as it's written. A relative one has the largest as 100. Brackets give the direction of the field that is absorbed. Only the main shares of the kinetic energy are given."], "caution": "Some of these results are doubtful; see the notes after them.", "values": {"infrared_active_lines": 8, "strongest_line_cm-1": 329, "its_intensity_km_per_mol": 807, "total_intensity_km_per_mol": 2731, "highest_polar_longitudinal_frequency_cm-1": 403, "lines": [{"frequency_cm-1": 96, "symmetry": "E (⊥ c)", "relative_intensity": 4, "raman_active": true, "kinetic_energy": "Cu 72%, La 26%"}, {"frequency_cm-1": 106, "symmetry": "A1 (∥ c)", "relative_intensity": 4, "raman_active": true, "kinetic_energy": "Cu 76%", "motion": "stretches Cu–P"}, {"frequency_cm-1": 127, "symmetry": "E (⊥ c)", "relative_intensity": 9, "raman_active": true, "kinetic_energy": "Mg 41%, P 41%, La 17%"}, {"frequency_cm-1": 199, "symmetry": "A1 (∥ c)", "relative_intensity": 59, "raman_active": true, "kinetic_energy": "P 54%, La 40%"}, {"frequency_cm-1": 226, "symmetry": "E (⊥ c)", "relative_intensity": 97, "raman_active": true, "kinetic_energy": "P 87%", "motion": "stretches Cu–P"}, {"frequency_cm-1": 274, "symmetry": "A1 (∥ c)", "relative_intensity": 15, "raman_active": true, "kinetic_energy": "P 63%, Mg 34%"}, {"frequency_cm-1": 329, "symmetry": "E (⊥ c)", "relative_intensity": 100, "raman_active": true, "kinetic_energy": "P 50%, Mg 50%", "motion": "stretches Mg–P"}, {"frequency_cm-1": 375, "symmetry": "A1 (∥ c)", "relative_intensity": 51, "raman_active": true, "kinetic_energy": "P 51%, Mg 49%", "motion": "stretches Mg–P"}]}, "structure": {"cell": {"a": 4.147, "c": 6.924}, "sites": [["La", "1a", 0, 0, 0], ["Mg", "1b", "1/3", "2/3", 0.4027], ["Cu", "1c", "2/3", "1/3", 0.6588], ["P", "1b", "1/3", "2/3", 0.7597], ["P", "1c", "2/3", "1/3", 0.2787]], "relaxed_in": "r²SCAN", "starting_structure": "a guess, made by putting other elements into another crystal's structure, and relaxing or resizing it with learned potentials"}, "ground_state": {"method": "r²SCAN", "program": "dft", "energy_above_hull_meV_per_atom": 0, "magnetic_order": "none"}, "notes_on_the_results": {"notes": ["The second strongest line, at 226 cm⁻¹, is 97% as strong as the strongest, so a small error could make them change places.", "The Born charges, as means over directions and each element's atoms, are 3.91 for La, 2.02 for Mg, 0.39 for Cu and −3.16 for P.", "The remaining notes are on the crystal's structure and ground state.", "At its size, the gap in r²SCAN is typically 20 to 40% too narrow, by our tests, and can be under half the real one."]}, "run_times": {"this_property": ["r²SCAN DFPT Γ-point phonons, permittivity and Born charges with their ground state (5 atoms, 288 k-points, further k-points of its own for the field's response): 18 s on 16 vCPUs (AMD EPYC)."]}}